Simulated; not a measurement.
{"series": "Adsorption of GaMe3 on β-Si₃N₄(0001)", "what_changes": "how the surface is ended", "about": "These values are gathered from the members' own records, and the series may have further members that aren't given here. A pair of members is compared in the methods that have both. The methods disagree on it if two put it in opposite orders, each by more than any stated margin, and it's otherwise too close to tell if one is within that margin. Signs are counted likewise. A percentage is null where the mean size is within the margin. Agreement between methods doesn't show that they're right.", "quantities": [{"quantity": "adsorption energy, in eV", "methods_and_checks": ["Plane-wave PAW DFT, with one adsorbate in a periodic slab's cell. A learned potential proposed the poses, r²SCAN+rVV10 relaxed the best, and the other functionals took its lowest structure, which they relaxed again on metals and left as it was elsewhere, so another form may be lower in them. Each value is for the lowest structure found in which the adsorbate stays whole, counted from the clean slab and the free adsorbate, and is negative for binding. A member that reacted in every start, or in effect in its lowest structure, is missing. Reactions weren't searched for and no barrier was calculated, so a member with no remark on a lower product may be only metastable too. Members can also differ in their cell, as each one's coverage shows, and unlike surfaces in their slab's thickness and in how fully they're ended."], "members": [{"member": "β-Si₃N₄(0001) with 6.0 Cl and 6.0 NH per nm²", "note": "0.7 per nm²; no bond to the surface; the search also met a lower product of a reaction, at -1.01 eV in r²SCAN+rVV10; its class is unchecked against measurements", "r²SCAN+rVV10": -0.37, "rev-vdW-DF2": -0.33, "RPBE-D3": -0.39, "HSE06-D3": -0.43, "ωB97M-V": -0.42}, {"member": "β-Si₃N₄(0001) with 6.0 F and 6.0 NH per nm²", "note": "0.7 per nm²; Ga partly bonded to the surface's F at 2.35 Å; its class is unchecked against measurements", "r²SCAN+rVV10": -0.56, "rev-vdW-DF2": -0.44, "RPBE-D3": -0.46, "HSE06-D3": -0.59, "ωB97M-V": -0.57}, {"member": "β-Si₃N₄(0001) with 6.0 Si–H and 6.0 NH per nm²", "note": "0.7 per nm²; Ga partly bonded to the surface's N at 2.45 Å; its class is unchecked against measurements", "r²SCAN+rVV10": -0.74, "rev-vdW-DF2": -0.63, "RPBE-D3": -0.65, "HSE06-D3": -0.81, "ωB97M-V": -0.81}, {"member": "β-Si₃N₄(0001) with 6.0 NH₂ and 6.0 NH per nm²", "note": "0.7 per nm²; Ga bonded to the surface's N at 2.14 Å; its class is unchecked against measurements", "r²SCAN+rVV10": -1.07, "rev-vdW-DF2": -0.89, "RPBE-D3": -0.97, "HSE06-D3": -1.14, "ωB97M-V": -1.06}, {"member": "β-Si₃N₄(0001) with 6.0 OH and 6.0 NH per nm²", "note": "0.7 per nm²; Ga bonded to the surface's O at 2.20 Å; counted from a metastable form of the clean slab; its class is unchecked against measurements", "r²SCAN+rVV10": -0.79, "rev-vdW-DF2": -0.62, "RPBE-D3": -0.59, "HSE06-D3": -0.81, "ωB97M-V": -0.8}], "agreement": {"margin": 0.05, "all methods": {"on_each_member's_sign": {"agree": 5, "disagree": 0}, "on_each_pair's_order": {"agree": 9, "disagree": 0, "too_close_to_tell": 1}}, "rev-vdW-DF2 against r²SCAN+rVV10": {"on_each_member's_sign": {"agree": 5, "disagree": 0}, "on_each_pair's_order": {"agree": 9, "disagree": 0, "too_close_to_tell": 1}, "mean_difference": 0.124, "mean_absolute_difference_as_percent_of_the_mean_size": 17.6, "mean_absolute_difference_in_changes_between_members_as_percent_of_their_mean_size": 20.9}, "RPBE-D3 against r²SCAN+rVV10": {"on_each_member's_sign": {"agree": 5, "disagree": 0}, "on_each_pair's_order": {"agree": 9, "disagree": 0, "too_close_to_tell": 1}, "mean_difference": 0.094, "mean_absolute_difference_as_percent_of_the_mean_size": 14.4, "mean_absolute_difference_in_changes_between_members_as_percent_of_their_mean_size": 27.6}, "HSE06-D3 against r²SCAN+rVV10": {"on_each_member's_sign": {"agree": 5, "disagree": 0}, "on_each_pair's_order": {"agree": 9, "disagree": 0, "too_close_to_tell": 1}, "mean_difference": -0.05, "mean_absolute_difference_as_percent_of_the_mean_size": 7.1, "mean_absolute_difference_in_changes_between_members_as_percent_of_their_mean_size": 8.6}, "ωB97M-V against r²SCAN+rVV10": {"on_each_member's_sign": {"agree": 5, "disagree": 0}, "on_each_pair's_order": {"agree": 9, "disagree": 0, "too_close_to_tell": 1}, "mean_difference": -0.026, "mean_absolute_difference_as_percent_of_the_mean_size": 4.2, "mean_absolute_difference_in_changes_between_members_as_percent_of_their_mean_size": 12.3}}}]}